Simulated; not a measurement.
{"material": "Fm-3m HoTe(100) on C2/m As₂Te₃(001)", "family": "metals on semiconductors and insulators", "design": {"substrate": "As2Te3", "film": "HoTe", "fit": 1}, "method": "One abrupt interface between two stoichiometric slabs in vacuum, at 0 K, with the film strained to the substrate. Indices are on the axes of each space group's standard setting. Each crystal was relaxed beforehand in r²SCAN+rVV10 in VASP. The learned potential PET-MAD ranked its faces and endings, and with D3 chose the arrangement, and but for magnetic metals and some other magnets set the film's thinning and inner displacements and each slab's far face, which DFT holds as they are. r²SCAN+rVV10 in our DFT code (PAW, 480 eV, dipole correction) relaxed up to 6 Å on each side of the interface, and the same atoms of each slab alone, for up to three pairs of endings. The values are those of the pair with the highest work of separation less the cost of its two cuts, which is the potential's less what the bare slabs gain in DFT. Band edges are those of the unstrained bulk crystals in HSE06, plus any spin–orbit shift from r²SCAN in VASP, lined up by the atoms' potentials in each slab's middle, and followed to the interface along any field there.", "check_against_measurements": {"summary": "The barriers were compared with published measurements on 249 pairs, whatever face was measured and with a pair's two barriers related by its measured gap, and were 0.45 eV off for electrons and 0.53 for holes (root mean square), with the largest misses on wide gaps. Their differences between two substrates under one metal beat predicting none, though for electrons only narrowly without the gaps of over 5 eV, but those between two metals on one substrate didn't: they were 0.44 eV off against 0.38, though 70% of those measured at 0.2 eV or more had the right sign. The works were compared with those of 62 pairs, mostly from liquid drops on ceramics or glass and then raised by 28% (the median by which the solid metals' calculated surface energies exceed their liquids' measured surface tensions), and were 0.76 J/m² too high on average, most of all on nitrides, SiC and diamond, and their differences were worse than predicting none (1.04 against 0.54 J/m²). The dipole is unchecked. Where two metals' barriers were calculated to differ by 0.65 eV or more, the measured difference was typically a third of that, so a ranking of metals is the calculation's, and may not hold in real contacts. The 25 electron barriers that were calculated at 0.6 eV or less, with 1.5 eV or more for holes, were 0.5 eV too low on average. About a fifth of the library was added after this comparison: most of its magnets, ordered alloys and semimetals, every crystal of over 24 atoms, and those with Pr, Nd or a noble gas. Eleven electron barriers with those metals, seven of them Cr's, were then 0.77 eV off, or 0.43 without Cr on BN, which was 2.2 eV too low. Three more were stopped unfinished.", "properties": {"electron barrier": {"bar": "missed, with an error in a change of substrate of 0.63 eV, against a bar of 0.40 and 1.31 for predicting no change", "least_change_taken_as_resolved": "0.65 eV"}, "hole barrier": {"bar": "missed, with an error in a change of substrate of 0.80 eV, against a bar of 0.40 and 1.71 for predicting no change", "least_change_taken_as_resolved": "0.8 eV"}}, "failed": {"a barrier's change between two metals on one substrate": "an error of 0.44 eV, against a bar of 0.40 and 0.38 for predicting no change", "work of separation": "an error in a change of 1.04 J/m², against a bar of 0.45 and 0.54 for predicting no change"}}, "known_limit": "Against measurements of liquid metals on crystals with a gap, this method's works of separation did worse than predicting no change. They are those of ideal, clean faces, and can be many times the measured ones, above all on diamond, SiC and nitrides. Where our DFT code holds a lanthanide's 4f shell in the core, it uses pslibrary's PAW files with an added f projector. That projector was set by agreement with VASP, so a repeat in VASP isn't wholly independent. Our DFT code often warns that a k-mesh, which is shifted off Γ, lacks the crystal's symmetry. For 107 bulk crystals with that warning, the HSE06 gaps were within 0.1 eV of VASP's. Its effect on the slabs is untested.", "warnings": ["Spin–orbit coupling may close or invert As₂Te₃'s gap, which these edges don't allow for, so they may be out by a few tenths of an eV.", "The 4f electrons of Ho are held in the core, as for a trivalent atom, by pslibrary's PAW files with an added f projector that was set by agreement with VASP.", "Nothing tests how far the two crystals would react in time, or whether this interface could be grown. Other faces, endings or oxygen contents can give very different values."], "caution": "Some of these results are doubtful; see the notes after them.", "substrate": {"formula": "As2Te3", "space_group": "C2/m", "lattice_lengths_A": [14.653, 4.022, 10.022], "face": "(001)", "cells_in_the_ending": 1, "outer_planes_before_relaxing": "As, Te at 1.0 Å, Te at 1.5 Å, As at 3.0 Å", "on_the_relaxed_bare_face": "each element's outermost atom lies at a depth of 0.0 Å for As and 0.8 Å for Te", "hse06_gap_eV": 0.67, "r2scan_rvv10_gap_without_spin_orbit_coupling_eV": 0.57, "spin_orbit_coupling_included": true, "bare_ionisation_energy_eV": 4.89, "bare_electron_affinity_eV": 4.23}, "film": {"formula": "HoTe", "space_group": "Fm-3m", "lattice_lengths_A": [6.089, 6.089, 6.089], "face": "(100)", "cells_in_the_ending": 1, "outer_planes_before_relaxing": "HoTe, HoTe at 3.0 Å", "on_the_relaxed_bare_face": "each element's outermost atom lies at a depth of 0.0 Å for Te and 0.8 Å for Ho", "note": "The lattice lengths are the unstrained crystal's, and the bare levels the strained film's.", "bare_work_function_eV": 3.34}, "fit": "8 cells of HoTe(100) on 5 of As₂Te₃(001), with [01-3] along [1-30], in 147.3 Å² and 214 atoms; the film is strained by +4.4% and −4.9% in the plane and +0.4% along its normal", "values": {"electron_barrier_eV": -0.15, "hole_barrier_eV": 0.81, "work_of_separation_J_per_m2": 1.33, "shortest_distance_across_A": 2.83, "interface_dipole_eV": -0.74}, "standard_errors": {"electron_barrier_eV": 0.2, "hole_barrier_eV": 0.2, "interface_dipole_eV": 0.2}, "definitions": {"electron_barrier_eV": "The substrate's conduction edge less the Fermi level.", "hole_barrier_eV": "The Fermi level less the substrate's valence edge.", "work_of_separation_J_per_m2": "The energy to part the interface into two relaxed slabs, with the film still strained.", "shortest_distance_across_A": "The shortest distance between an atom of the substrate and one of the film.", "interface_dipole_eV": "How far joining raises the film's levels against the substrate's, from where a common vacuum level puts them.", "standard_errors": "Rough allowances for tied endings, a field in a slab, charge in r²SCAN's bands or a semimetal's gap on the k-mesh. They aren't statistical, and leave out the method's own error."}, "search": ["the learned potential PET-MAD, with D3's dispersion, relaxed 32 placings, and has a work of separation of 1.21 J/m² for this one", "As₂Te₃ ends, before relaxing and in one cell of its face, in As, Te at 1.0 Å, Te at 1.5 Å, As at 3.0 Å", "HoTe ends, before relaxing and in one cell of its face, in HoTe, HoTe at 3.0 Å", "the potential has no spin, and was given Y in place of Ho"], "other_endings": [], "bonding": "shortest distance across 2.83 Å (Ho–As, the film's atom first); contacts within 1.17 times their covalent radii and 0.7 Å of both atoms' shortest: Ho–As 6.8 per nm² at 2.83–3.61 Å, Ho–Te 13.6 per nm² at 2.97–3.42 Å", "structure": {"cell_A": [[-6.032, -7.327, 0.0], [14.076, -7.327, 0.0], [0.0, 0.0, 56.0]], "symbols": "As Te Te As Te Te As Te Te As As Te Te As Te Te As Te Te As As Te Te As Te Te As Te Te As As Te Te As Te Te As Te Te As As Te Te As Te Te As Te Te As As Te Te As Te Te As Te Te As As Te Te As Te Te As Te Te As As Te Te As Te Te As Te Te As As Te Te As Te Te As Te Te As As Te Te As Te Te As Te Te As As Te Te As Te Te As Te Te As As Te Te As Te Te As Te Te As As Te Te As Te Te As Te Te As As Te Te As Te Te As Te Te As As Te Te As Te Te As Te Te As Ho Te Ho Te Ho Te Ho Te Ho Te Ho Te Ho Te Ho Te Ho Te Ho Te Ho Te Ho Te Ho Te Ho Te Ho Te Ho Te Ho Te Ho Te Ho Te Ho Te Ho Te Ho Te Ho Te Ho Te Ho Te Ho Te Ho Te Ho Te Ho Te Ho Te Ho Te Ho Te", "substrate_atoms": 150, "positions_from_the_learned_potential_A": [[0.01, -0.35, 7.32], [-2.01, -5.22, 8.16], [12.08, -8.75, 8.75], [-0.0, -6.03, 10.13], [0.0, -3.52, 11.23], [-2.01, -7.03, 11.89], [-2.01, -4.5, 12.98], [12.06, -9.21, 14.44], [0.0, -5.41, 14.91], [0.0, -2.97, 15.94], [-2.01, -6.78, 17.19], [-2.01, -4.35, 18.22], [12.06, -7.87, 18.69], [0.0, -5.25, 20.15], [0.0, -2.72, 21.24], [-2.01, -6.23, 21.89], [-2.01, -3.69, 22.97], [12.06, -8.4, 24.43], [0.0, -4.6, 24.9], [0.0, -2.16, 25.93], [-2.01, -5.97, 27.18], [-2.01, -3.54, 28.21], [0.0, -7.06, 28.68], [0.0, -4.44, 30.14], [0.09, -1.95, 31.44], [-2.03, -5.39, 31.85], [-1.91, -2.86, 33.19], [12.72, -7.58, 34.59], [0.24, -4.14, 34.96], [1.63, -1.19, 35.33], [-2.0, -7.68, 7.32], [2.01, -5.22, 8.16], [2.02, -1.42, 8.75], [4.02, -6.03, 10.13], [4.02, -3.52, 11.23], [2.01, -7.03, 11.89], [2.01, -4.5, 12.98], [2.01, -1.88, 14.44], [4.02, -5.41, 14.91], [4.02, -2.97, 15.94], [2.01, -6.78, 17.19], [2.01, -4.35, 18.22], [-4.02, -7.87, 18.69], [4.02, -5.25, 20.15], [4.02, -2.72, 21.24], [2.01, -6.23, 21.89], [2.01, -3.69, 22.97], [2.01, -1.07, 24.43], [4.02, -4.6, 24.9], [4.02, -2.16, 25.93], [2.01, -5.97, 27.18], [2.01, -3.54, 28.21], [4.02, -7.06, 28.68], [4.02, -4.44, 30.14], [-2.07, -9.19, 31.15], [2.01, -5.47, 31.81], [2.02, -3.03, 32.99], [-4.01, -5.9, 35.4], [3.75, -5.37, 35.39], [3.95, -2.19, 35.52], [10.07, -7.68, 7.32], [8.05, -12.55, 8.16], [8.06, -8.75, 8.75], [-4.03, -6.03, 10.13], [10.06, -10.85, 11.23], [8.04, -14.36, 11.89], [8.04, -11.83, 12.98], [8.04, -9.21, 14.44], [-4.02, -5.41, 14.91], [10.05, -10.3, 15.94], [8.04, -14.11, 17.19], [8.04, -11.68, 18.22], [8.04, -7.87, 18.69], [-4.02, -5.25, 20.15], [10.05, -10.05, 21.24], [8.04, -13.55, 21.89], [8.04, -11.02, 22.97], [8.04, -8.4, 24.43], [10.05, -11.92, 24.9], [10.05, -9.49, 25.93], [8.04, -13.3, 27.18], [8.04, -10.87, 28.21], [-4.02, -7.06, 28.68], [10.05, -11.77, 30.14], [10.11, -9.24, 31.47], [8.04, -12.64, 31.94], [8.11, -10.17, 32.97], [8.29, -7.04, 34.37], [10.55, -10.14, 35.76], [10.47, -7.46, 35.83], [2.03, -7.68, 7.32], [6.04, -5.22, 8.16], [0.01, -8.75, 8.75], [8.04, -6.03, 10.13], [2.01, -10.85, 11.23], [6.03, -7.03, 11.89], [6.03, -4.5, 12.98], [-0.0, -9.21, 14.44], [8.04, -5.41, 14.91], [2.01, -10.3, 15.94], [6.03, -6.78, 17.19], [6.03, -4.35, 18.22], [0.0, -7.87, 18.69], [8.04, -5.25, 20.15], [2.01, -10.05, 21.24], [6.03, -6.23, 21.89], [6.03, -3.69, 22.97], [-0.0, -8.4, 24.43], [8.04, -4.6, 24.9], [2.01, -9.49, 25.93], [6.03, -5.97, 27.18], [6.03, -3.54, 28.21], [8.04, -7.06, 28.68], [8.04, -4.44, 30.14], [2.04, -9.24, 31.32], [6.0, -5.24, 32.02], [-0.14, -10.05, 32.81], [-0.82, -7.18, 35.16], [1.28, -10.71, 35.49], [1.72, -8.08, 35.26], [6.05, -7.68, 7.32], [4.02, -12.55, 8.16], [4.04, -8.75, 8.75], [6.03, -13.35, 10.13], [6.03, -10.85, 11.23], [10.05, -7.03, 11.89], [4.02, -11.83, 12.98], [4.02, -9.21, 14.44], [6.03, -12.73, 14.91], [6.03, -10.3, 15.94], [10.05, -6.78, 17.19], [4.02, -11.68, 18.22], [4.02, -7.87, 18.69], [6.03, -12.58, 20.15], [6.03, -10.05, 21.24], [10.05, -6.23, 21.89], [4.02, -11.02, 22.97], [4.02, -8.4, 24.43], [6.03, -11.92, 24.9], [6.03, -9.49, 25.93], [10.05, -5.97, 27.18], [4.02, -10.87, 28.21], [12.06, -7.06, 28.68], [6.03, -11.77, 30.14], [5.97, -9.24, 31.49], [10.05, -5.46, 31.91], [3.96, -10.31, 32.94], [4.77, -8.16, 35.25], [5.05, -11.71, 35.83], [7.17, -8.47, 36.28], [-0.01, -8.59, 47.94], [0.99, -5.84, 48.68], [0.99, -5.84, 45.57], [-0.02, -8.59, 44.96], [0.02, -8.57, 41.84], [0.98, -5.8, 42.24], [1.24, -5.95, 37.36], [0.15, -8.56, 38.84], [8.03, -4.92, 47.94], [3.0, -9.5, 48.68], [3.0, -9.51, 45.57], [8.03, -4.92, 44.96], [8.04, -4.91, 41.91], [3.02, -9.5, 42.24], [3.16, -9.54, 37.53], [7.99, -4.85, 38.89], [4.01, -6.76, 47.94], [5.01, -4.01, 48.68], [5.01, -4.01, 45.57], [4.01, -6.76, 44.96], [3.93, -6.72, 41.9], [5.02, -3.99, 42.19], [5.04, -3.9, 37.67], [4.02, -6.74, 38.9], [8.03, -14.08, 47.94], [9.03, -11.33, 48.68], [9.04, -11.34, 45.57], [8.03, -14.08, 44.96], [8.01, -14.1, 41.66], [9.08, -11.41, 42.25], [7.92, -11.35, 36.79], [7.88, -14.07, 38.62], [10.04, -8.59, 47.94], [11.05, -5.84, 48.68], [11.05, -5.84, 45.57], [10.04, -8.59, 44.96], [9.98, -8.62, 41.94], [11.04, -5.87, 41.93], [10.84, -6.03, 38.44], [9.82, -8.91, 39.04], [6.02, -10.42, 47.94], [7.02, -7.67, 48.68], [7.02, -7.67, 45.57], [6.02, -10.42, 44.96], [6.09, -10.46, 42.01], [6.98, -7.65, 42.18], [7.02, -7.7, 39.03], [5.85, -10.48, 39.07], [2.0, -3.09, 47.94], [-3.03, -7.67, 48.68], [-3.03, -7.67, 45.57], [1.99, -3.09, 44.96], [2.02, -3.07, 41.78], [-3.02, -7.62, 42.09], [-2.76, -7.61, 37.69], [2.11, -3.08, 38.75], [-2.02, -4.92, 47.94], [-1.02, -2.18, 48.68], [-1.02, -2.18, 45.57], [-2.03, -4.92, 44.96], [-1.97, -4.89, 41.58], [-1.0, -2.17, 42.25], [-0.61, -2.16, 37.02], [-1.5, -4.85, 38.65]], "relaxed_positions_A": [[0.01, -0.35, 7.32], [-2.01, -5.22, 8.16], [12.08, -8.75, 8.75], [-0.0, -6.03, 10.13], [0.0, -3.52, 11.23], [-2.01, -7.03, 11.89], [-2.01, -4.5, 12.98], [12.06, -9.21, 14.44], [0.0, -5.41, 14.91], [0.0, -2.97, 15.94], [-2.01, -6.78, 17.19], [-2.01, -4.35, 18.22], [12.06, -7.87, 18.69], [0.0, -5.25, 20.15], [0.0, -2.72, 21.24], [-2.01, -6.23, 21.89], [-2.01, -3.69, 22.97], [12.06, -8.4, 24.43], [0.0, -4.6, 24.9], [0.0, -2.16, 25.93], [-2.01, -5.97, 27.18], [-2.01, -3.54, 28.21], [0.0, -7.06, 28.68], [0.0, -4.44, 30.14], [0.16, -1.99, 31.49], [-2.04, -5.34, 31.9], [-1.96, -2.89, 32.99], [13.07, -7.33, 34.91], [-0.02, -4.0, 34.9], [1.8, -1.28, 35.37], [-2.0, -7.68, 7.32], [2.01, -5.22, 8.16], [2.02, -1.42, 8.75], [4.02, -6.03, 10.13], [4.02, -3.52, 11.23], [2.01, -7.03, 11.89], [2.01, -4.5, 12.98], [2.01, -1.88, 14.44], [4.02, -5.41, 14.91], [4.02, -2.97, 15.94], [2.01, -6.78, 17.19], [2.01, -4.35, 18.22], [-4.02, -7.87, 18.69], [4.02, -5.25, 20.15], [4.02, -2.72, 21.24], [2.01, -6.23, 21.89], [2.01, -3.69, 22.97], [2.01, -1.07, 24.43], [4.02, -4.6, 24.9], [4.02, -2.16, 25.93], [2.01, -5.97, 27.18], [2.01, -3.54, 28.21], [4.02, -7.06, 28.68], [4.02, -4.44, 30.14], [-2.09, -9.2, 31.13], [1.97, -5.54, 31.79], [1.97, -3.19, 33.22], [-3.76, -6.01, 35.34], [3.38, -5.14, 35.36], [4.19, -2.15, 35.49], [10.07, -7.68, 7.32], [8.05, -12.55, 8.16], [8.06, -8.75, 8.75], [-4.03, -6.03, 10.13], [10.06, -10.85, 11.23], [8.04, -14.36, 11.89], [8.04, -11.83, 12.98], [8.04, -9.21, 14.44], [-4.02, -5.41, 14.91], [10.05, -10.3, 15.94], [8.04, -14.11, 17.19], [8.04, -11.68, 18.22], [8.04, -7.87, 18.69], [-4.02, -5.25, 20.15], [10.05, -10.05, 21.24], [8.04, -13.55, 21.89], [8.04, -11.02, 22.97], [8.04, -8.4, 24.43], [10.05, -11.92, 24.9], [10.05, -9.49, 25.93], [8.04, -13.3, 27.18], [8.04, -10.87, 28.21], [-4.02, -7.06, 28.68], [10.05, -11.77, 30.14], [10.2, -9.17, 31.1], [8.06, -12.58, 31.96], [8.2, -10.04, 32.73], [8.16, -7.01, 35.2], [10.6, -10.21, 35.88], [10.7, -7.51, 36.03], [2.03, -7.68, 7.32], [6.04, -5.22, 8.16], [0.01, -8.75, 8.75], [8.04, -6.03, 10.13], [2.01, -10.85, 11.23], [6.03, -7.03, 11.89], [6.03, -4.5, 12.98], [0.0, -9.21, 14.44], [8.04, -5.41, 14.91], [2.01, -10.3, 15.94], [6.03, -6.78, 17.19], [6.03, -4.35, 18.22], [0.0, -7.87, 18.69], [8.04, -5.25, 20.15], [2.01, -10.05, 21.24], [6.03, -6.23, 21.89], [6.03, -3.69, 22.97], [0.0, -8.4, 24.43], [8.04, -4.6, 24.9], [2.01, -9.49, 25.93], [6.03, -5.97, 27.18], [6.03, -3.54, 28.21], [8.04, -7.06, 28.68], [8.04, -4.44, 30.14], [2.05, -9.22, 31.24], [6.0, -5.2, 32.03], [-0.13, -9.98, 32.76], [-0.61, -7.16, 35.21], [1.31, -10.72, 35.51], [1.99, -8.06, 35.32], [6.05, -7.68, 7.32], [4.02, -12.55, 8.16], [4.04, -8.75, 8.75], [6.03, -13.35, 10.13], [6.03, -10.85, 11.23], [10.05, -7.03, 11.89], [4.02, -11.83, 12.98], [4.02, -9.21, 14.44], [6.03, -12.73, 14.91], [6.03, -10.3, 15.94], [10.05, -6.78, 17.19], [4.02, -11.68, 18.22], [4.02, -7.87, 18.69], [6.03, -12.58, 20.15], [6.03, -10.05, 21.24], [10.05, -6.23, 21.89], [4.02, -11.02, 22.97], [4.02, -8.4, 24.43], [6.03, -11.92, 24.9], [6.03, -9.49, 25.93], [10.05, -5.97, 27.18], [4.02, -10.87, 28.21], [12.06, -7.06, 28.68], [6.03, -11.77, 30.14], [5.98, -9.18, 31.35], [10.05, -5.38, 31.91], [3.98, -10.23, 32.84], [4.98, -8.14, 35.48], [4.88, -11.83, 35.94], [7.23, -9.47, 35.51], [-0.01, -8.57, 47.85], [0.99, -5.82, 48.59], [0.99, -5.82, 45.48], [-0.01, -8.57, 44.87], [0.02, -8.55, 41.83], [1.02, -5.8, 42.16], [1.25, -5.94, 37.41], [0.22, -8.61, 38.84], [8.03, -4.9, 47.85], [3.0, -9.48, 48.59], [3.0, -9.48, 45.48], [8.03, -4.9, 44.87], [7.96, -4.87, 41.88], [3.02, -9.48, 42.13], [3.16, -9.61, 37.59], [7.89, -4.96, 38.89], [4.01, -6.73, 47.85], [5.01, -3.99, 48.59], [5.02, -3.99, 45.48], [4.01, -6.74, 44.87], [4.0, -6.71, 41.86], [5.0, -3.96, 42.12], [5.04, -3.92, 37.6], [4.01, -6.72, 38.87], [8.03, -14.06, 47.85], [9.04, -11.31, 48.59], [9.04, -11.32, 45.48], [8.03, -14.06, 44.87], [8.06, -14.08, 41.81], [9.07, -11.36, 42.17], [7.91, -12.0, 36.59], [7.89, -14.15, 38.81], [10.04, -8.57, 47.85], [11.05, -5.82, 48.59], [11.05, -5.82, 45.48], [10.04, -8.57, 44.87], [10.02, -8.59, 41.87], [11.03, -5.82, 41.94], [10.8, -6.01, 38.57], [9.59, -8.75, 39.06], [6.02, -10.4, 47.85], [7.03, -7.65, 48.59], [7.03, -7.65, 45.48], [6.02, -10.4, 44.87], [6.07, -10.39, 41.92], [7.01, -7.63, 42.19], [6.88, -7.8, 37.9], [5.92, -10.44, 39.01], [2.0, -3.07, 47.85], [-3.03, -7.65, 48.59], [-3.03, -7.65, 45.48], [2.0, -3.07, 44.87], [2.0, -3.06, 41.78], [-3.01, -7.62, 42.03], [-2.59, -7.65, 37.65], [2.17, -3.04, 38.76], [-2.02, -4.9, 47.85], [-1.02, -2.16, 48.59], [-1.02, -2.16, 45.48], [-2.03, -4.9, 44.87], [-1.92, -4.91, 41.63], [-1.02, -2.16, 42.16], [-0.53, -2.12, 37.14], [-1.45, -4.87, 38.69]], "largest_force_eV_per_A": 0.023}, "notes_on_the_results": {"warnings": ["The Fermi level has reached r²SCAN's own conduction band, whose carriers hold it back, so the barriers are less sure. The edges are read just behind the relaxed atoms.", "A negative barrier's size isn't reliable, since the edges were corrected after the charge had settled, and the k-mesh misses the band's extremum. It means that there is little or no barrier, and that the other is about the gap.", "The joined cell has rearranged, moving an atom of As in As₂Te₃ by 1.9 Å and an atom of Ho in HoTe by 2.6 Å, and another search could end elsewhere.", "The crystals have begun to react or mix, and the values include that. These atoms have lost at least half of their shortest bonds to their own crystal, and are bonded to the other: 1 Te of As₂Te₃ (from As to Ho) and 1 Ho of HoTe (from Te to As)."]}, "run_times": ["structure search with the learned potential PET-MAD and D3 (214 atoms): 434 s on 16 vCPUs (Intel Xeon).", "r²SCAN+rVV10 potentials and edges of a bulk crystal in our DFT code (10 atoms): 6 s on 16 vCPUs (AMD EPYC).", "HSE06 band edges of a bulk crystal in our DFT code (10 atoms): 19 s on 16 vCPUs (AMD EPYC).", "r²SCAN+rVV10 relaxation of a slab in our DFT code, 3 runs (64 to 214 atoms): 92 to 2,637 s each on 16 vCPUs (AMD EPYC).", "r²SCAN+rVV10 single point of a slab in our DFT code (214 atoms): 379 s on 60 vCPUs (AMD EPYC).", "r²SCAN+rVV10 single point of a slab in our DFT code, 2 runs (64 to 150 atoms): 76 to 427 s each on 16 vCPUs (AMD EPYC, Intel Xeon)."]}